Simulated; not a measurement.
{"material": "A monolayer of PbSnS₂ (Sn and S above, Pb and S below), of SnS's type, with 180° walls", "series": ["180° walls in monolayers of SnS's type, with X and S above, Pb and S below: the element X changes", "180° walls in monolayers of SnS's type, with Sn and S above, X and S below: the element X changes", "180° walls in monolayers of SnS's type, with Sn and X above, Pb and X below: the element X changes"], "method": "Plane-wave PAW DFT in VASP, with static nuclei and no spin or spin–orbit coupling, for a free-standing layer. The layer's type of structure is assumed, and it may never have been made in that form. Stripes of the two polarities, with two uncharged walls along the first lattice vector, are relaxed in r²SCAN+rVV10, PBEsol and LDA, each on its own uniform layer's lattice, at 400 eV and 8×1 k-points in the wider cell. The starts aren't shaken, so a wall may be at a minimum or at the top of its barrier to motion, and no reconstruction was searched for. The FFT grids are set by hand, so that compared runs share them, and VASP warns wherever one is under its accurate size.", "definitions": "The layer has two puckered planes, in a rectangular cell of 4 atoms. Its polar shift is the metals' along x (armchair), against the chalcogens that they face across the layer. A wall's energy is half the stripes' over the uniform layer's in the same cell, per length, and is negative if stripes are preferred. It's a lone wall's only where the stripes reach nearly the whole uniform shift. Its width is twice the uniform shift over the steepest gradient between rows, and so can't be much under their spacing. This layer's rows alternate even with no walls, so for the width and the share each row's shift is scaled by its own uniform one. The share is then a mean over neighbouring rows.", "known_errors": ["These walls weren't checked against measurements. Their energy follows the depth of the polar well, which differs widely between the methods."], "doubts": ["Some of these results are doubtful; see the notes after them."], "walls that start on a row with an upper metal, in a period of 6 cells": {"the_stripes_vanish_in": ["PBEsol", "LDA"], "energy_of_a_wall_meV_per_A": {"r²SCAN+rVV10": 19.66}, "share_of_the_uniform_shift_that_the_stripes_reach": {"r²SCAN+rVV10": 0.7}, "r²SCAN+rVV10": {"distance_between_walls_A": 12.3, "polar_shift_of_each_row_A": [0.0, 0.069, 0.242, 0.132, 0.242, 0.069, 0.0, -0.069, -0.242, -0.132, -0.242, -0.069], "polar_shifts_of_the_first_two_rows_with_no_walls_A": [0.291, 0.235]}}, "walls that start on a row with an upper metal, in a period of 10 cells": {"energy_of_a_wall_meV_per_A": {"r²SCAN+rVV10": 20.53, "PBEsol": 3.11, "LDA": 1.61}, "width_A": {"r²SCAN+rVV10": 8.1}, "share_of_the_uniform_shift_that_the_stripes_reach": {"r²SCAN+rVV10": 0.95, "PBEsol": 0.67, "LDA": 0.28}, "r²SCAN+rVV10": {"distance_between_walls_A": 20.5, "polar_shift_of_each_row_A": [0.0, 0.085, 0.251, 0.19, 0.289, 0.215, 0.289, 0.19, 0.251, 0.085, 0.0, -0.085, -0.251, -0.19, -0.289, -0.215, -0.289, -0.19, -0.251, -0.085], "polar_shifts_of_the_first_two_rows_with_no_walls_A": [0.29, 0.235]}}, "walls that start between two rows, in a period of 6 cells": {"the_stripes_vanish_in": ["PBEsol", "LDA"], "energy_of_a_wall_meV_per_A": {"r²SCAN+rVV10": 19.57}, "share_of_the_uniform_shift_that_the_stripes_reach": {"r²SCAN+rVV10": 0.7}, "r²SCAN+rVV10": {"distance_between_walls_A": 12.3, "polar_shift_of_each_row_A": [-0.117, 0.026, 0.197, 0.125, 0.262, 0.106, 0.117, -0.026, -0.197, -0.125, -0.262, -0.106], "polar_shifts_of_the_first_two_rows_with_no_walls_A": [0.291, 0.235]}}, "walls that start between two rows, in a period of 10 cells": {"energy_of_a_wall_meV_per_A": {"r²SCAN+rVV10": 20.48, "PBEsol": 3.11, "LDA": 1.61}, "width_A": {"r²SCAN+rVV10": 7.2}, "share_of_the_uniform_shift_that_the_stripes_reach": {"r²SCAN+rVV10": 0.95, "PBEsol": 0.68, "LDA": 0.31}, "r²SCAN+rVV10": {"distance_between_walls_A": 20.5, "polar_shift_of_each_row_A": [-0.116, 0.034, 0.206, 0.169, 0.285, 0.212, 0.289, 0.201, 0.275, 0.129, 0.116, -0.034, -0.206, -0.169, -0.285, -0.212, -0.289, -0.201, -0.275, -0.129], "polar_shifts_of_the_first_two_rows_with_no_walls_A": [0.29, 0.235]}}, "walls that start on a row with a lower metal, in a period of 6 cells": {"the_stripes_vanish_in": ["PBEsol", "LDA"], "energy_of_a_wall_meV_per_A": {"r²SCAN+rVV10": 19.47}, "share_of_the_uniform_shift_that_the_stripes_reach": {"r²SCAN+rVV10": 0.71}, "r²SCAN+rVV10": {"distance_between_walls_A": 12.3, "polar_shift_of_each_row_A": [-0.162, 0.0, 0.162, 0.119, 0.269, 0.119, 0.162, 0.0, -0.162, -0.119, -0.269, -0.119], "polar_shifts_of_the_first_two_rows_with_no_walls_A": [0.291, 0.235]}}, "walls that start on a row with a lower metal, in a period of 10 cells": {"energy_of_a_wall_meV_per_A": {"r²SCAN+rVV10": 20.33, "PBEsol": 3.11, "LDA": 1.61}, "width_A": {"r²SCAN+rVV10": 7.0}, "share_of_the_uniform_shift_that_the_stripes_reach": {"r²SCAN+rVV10": 0.94, "PBEsol": 0.68, "LDA": 0.27}, "r²SCAN+rVV10": {"distance_between_walls_A": 20.5, "polar_shift_of_each_row_A": [-0.168, 0.0, 0.168, 0.151, 0.282, 0.209, 0.29, 0.209, 0.282, 0.151, 0.168, 0.0, -0.168, -0.151, -0.282, -0.209, -0.29, -0.209, -0.282, -0.151], "polar_shifts_of_the_first_two_rows_with_no_walls_A": [0.29, 0.235]}}, "lower_wall_in_the_wider_stripes": {"r²SCAN+rVV10": "on a row with a lower metal", "PBEsol": "too close to tell", "LDA": "too close to tell"}, "methods_agree_on_its_energy's_sign": "yes", "r²SCAN+rVV10_structure_of_the_wider_stripes_with_walls_on_a_row_with_a_lower_metal": {"cell_A": [[4.2462, 0.0, 0.0], [0.0, 40.9565, 0.0], [0.0, 0.0, 17.0]], "fractional_positions": {"Sn": "0.0003 0.0002 0.5835; 0.0906 0.0998 0.5835; 0.1222 0.1998 0.5863; 0.1251 0.3000 0.5872; 0.1222 0.4002 0.5863; 0.0906 0.5002 0.5835; 0.0003 0.5998 0.5835; 0.9687 0.6998 0.5863; 0.9658 0.8000 0.5872; 0.9687 0.9002 0.5863", "Pb": "0.5455 0.0500 0.4133; 0.5758 0.1502 0.4144; 0.5917 0.2501 0.4156; 0.5917 0.3499 0.4156; 0.5758 0.4498 0.4144; 0.5455 0.5500 0.4133; 0.5151 0.6502 0.4144; 0.4992 0.7501 0.4156; 0.4992 0.8499 0.4156; 0.5151 0.9498 0.4144", "S": "0.5455 0.0500 0.5677; 0.0399 0.0000 0.4327; 0.5404 0.1495 0.5690; 0.0510 0.1000 0.4327; 0.5424 0.2499 0.5702; 0.0558 0.2000 0.4355; 0.5424 0.3501 0.5702; 0.0569 0.3000 0.4364; 0.5404 0.4505 0.5690; 0.0558 0.4000 0.4355; 0.5455 0.5500 0.5677; 0.0510 0.5000 0.4327; 0.5505 0.6495 0.5690; 0.0399 0.6000 0.4327; 0.5485 0.7499 0.5702; 0.0351 0.7000 0.4355; 0.5485 0.8501 0.5702; 0.0340 0.8000 0.4364; 0.5505 0.9505 0.5690; 0.0351 0.9000 0.4355"}}, "notes_on_the_results": {"doubts": ["In PBEsol and LDA even the wider stripes stay under 90% of the uniform shift, so the walls overlap. Their energy then isn't a lone wall's, and no width is given."]}, "run_times": ["r²SCAN+rVV10 relaxation in VASP, 3 runs (4 atoms): 247 to 837 s each on 8 vCPUs (AMD EPYC).", "r²SCAN+rVV10 relaxation in VASP (4 atoms): 568 s on 16 vCPUs (Intel Xeon).", "r²SCAN+rVV10 relaxation in VASP, 13 runs (24 to 40 atoms): 655 to 4,598 s each on 32 vCPUs (AMD EPYC).", "PBEsol relaxation in VASP, 3 runs (4 atoms): 77 to 519 s each on 8 vCPUs (AMD EPYC).", "PBEsol relaxation in VASP, 11 runs (24 to 40 atoms): 194 to 1,942 s each on 32 vCPUs (AMD EPYC).", "LDA relaxation in VASP, 3 runs (4 atoms): 71 to 531 s each on 8 vCPUs (AMD EPYC).", "LDA relaxation in VASP, 11 runs (24 to 40 atoms): 216 to 1,930 s each on 32 vCPUs (AMD EPYC, Intel Xeon)."]}